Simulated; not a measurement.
{"formula": "PbCm2Si2S8", "space_group": "Cc", "property": "magnetic ground state among collinear orders", "method": {"name": "r²SCAN", "program": "dft", "known_error": "On compounds of Ce, Yb and the actinides in our tests, it told rightly whether a magnet has a net moment or is an antiferromagnet in 29 of 41, and gave moments to 30 of 43 that have no magnetic order."}, "notes": ["The moments are spins alone, and a site's is that within a sphere whose radius is about 0.4 of its atom's shortest bond.", "A label such as Cm1 counts that element's sites, in the structure's order.", "The values with spin–orbit coupling rest on a further run, with no atom moved and the spins started along c. All the others leave it out.", "Nearly all the compounds of Cm from which the hull is built are copies of like elements' compounds, so a missing competing phase is likelier than usual.", "The gap in r²SCAN is typically 20 to 30% too narrow, by our tests.", "With spin–orbit coupling a gap in r²SCAN is usually too narrow, so it needn't be nearer the real one than the gap without."], "caution": "Some of these results are doubtful; see the notes after them.", "values": {"magnetic_order": "ferromagnetic", "kind_of_order_is_decided_in_this_method": false, "net_moment_μB_per_formula_unit": 14.0, "magnetisation_T": 0.53, "site_moments_μB": {"Cm1": 6.71, "Cm2": 6.73}, "with_spin_orbit": {"sizes_of_spin_moments_μB": {"Cm": 6.55}, "net_spin_moment_μB_per_formula_unit": 13.67}, "without_it_on_the_same_k_points": {"sizes_of_spin_moments_μB": {"Cm": 6.72}, "net_spin_moment_μB_per_formula_unit": 14.0}, "list_of_orders": [{"order": "spins opposed in none of the Cm1–Cm2 pairs at 4.81 Å, none of the Cm1–Cm1 pairs at 5.17 Å, all of the Cm1–Cm2 pairs at 5.35 Å, none of the Cm2–Cm2 pairs at 5.36 Å, half of the Cm1–Cm2 pairs at 5.42 Å and none at 5.44 Å", "energy_meV_per_magnetic_atom": 0.0}, {"order": "parallel spins", "energy_meV_per_magnetic_atom": 0}, {"order": "spins opposed in half of the Cm1–Cm2 pairs at 4.81 Å, none of the Cm1–Cm1 pairs at 5.17 Å, half of the Cm1–Cm2 pairs at 5.35 Å, all of the Cm2–Cm2 pairs at 5.36 Å, half of the Cm1–Cm2 pairs at 5.42 Å and half at 5.44 Å", "energy_meV_per_magnetic_atom": 0.6}, {"order": "spins opposed in all of the Cm1–Cm2 pairs at 4.81 Å, all of the Cm1–Cm1 pairs at 5.17 Å, none of the Cm1–Cm2 pairs at 5.35 Å, all of the Cm2–Cm2 pairs at 5.36 Å, all of the Cm1–Cm2 pairs at 5.42 Å and none at 5.44 Å", "energy_meV_per_magnetic_atom": 1.3}]}, "structure": {"cell": {"a": 15.341, "b": 9.091, "c": 10.111, "beta": 119.21}, "sites": [["Pb", "4a", 0, 0.0789, 0], ["Cm", "4a", 0.1663, 0.4396, 0.4842], ["Cm", "4a", 0.3207, 0.0983, 0.9906], ["Si", "4a", 0.0772, 0.2684, 0.7184], ["Si", "4a", 0.2534, 0.2364, 0.2613], ["S", "4a", 0.0966, 0.0588, 0.8208], ["S", "4a", 0.1086, 0.3255, 0.1756], ["S", "4a", 0.2247, 0.3502, 0.7941], ["S", "4a", 0.255, 0.016, 0.1948], ["S", "4a", 0.3229, 0.2397, 0.5017], ["S", "4a", 0.3263, 0.3654, 0.168], ["S", "4a", 0.4965, 0.0915, 0.2857], ["S", "4a", 0.4991, 0.2325, 0.9777]], "relaxed_in": "r²SCAN", "starting_structure": "a guess, made by putting other elements into another crystal's structure, with its cell estimated from like compounds, by learned potentials and a fit to DFT's volumes"}, "ground_state": {"method": "r²SCAN", "program": "dft", "energy_above_hull_meV_per_atom": 0}, "notes_on_the_results": {"notes": ["By their coarse meshes of k-points, the list's energies can be several meV off.", "The magnetic order is undecided, since the lowest states are too close to rank with confidence. One of them has opposed spins and no net moment, and the values are for another. The pairs that S bridges at over 140° are Cm–S–Cm at 5.36 Å (143°) and 5.41 Å (147°).", "This is the lowest state found from 11 collinear starts. The list's distances and energies, per Cm, are from rougher runs with fewer k-points, on the structure relaxed from parallel spins. With the full k-points, and relaxed only where that promised a gain, the best other state lies within 0.1 meV per Cm of it. The list leaves out further states, from +0.7 up."]}}